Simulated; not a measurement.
{"film": "amorphous Ga–Zn oxide (Ga:Zn = 1:2)", "defect": "one added F", "series": "Added F atoms in amorphous Ga–Zn oxide (Ga:Zn = 1:2), from site to site", "method": "Plane-wave PAW DFT in our DFT code, at the one k-point (¼, ¼, ¼) and at the film's own fixed lattice. r²SCAN found the structures, with the middle of a smooth cutoff at 330 eV in the searches and then at 540 eV. HSE06, DD-PBE0 and HISS are single points at those structures, at 510 eV. DD-PBE0 has 1/ε∞ = 0.302 of exact exchange, by the film's calculated ε∞, and HISS is a double range-separated hybrid. An even number of electrons was relaxed without spin, and then tested for a lower magnetic state in r²SCAN, but not in the hybrids. \"HSE06, relaxed\" is no single point, but has each structure converged again in HSE06. At each charge DFT relaxed starting structures about the site. Where a first round of those gave a form of the wanted sort, with an even number of electrons, a learned potential proposed more. The lowest form of that sort was taken, which needn't be the lowest in the cell. Where hops were searched, it then settled, step by step, into any lower minimum that it reaches with its charge kept, either over less than 0.2 eV or, if that minimum is no hop away, by a way no higher than its lowest hop. The film wasn't annealed about it. Only the ion F⁻ was searched, between the film's atoms or in the place of an O that it pushes out. The first starts lay within about 3.5 Å of the chosen O, and were followed wherever they relaxed to. A hop moves the defect by over 1.5 Å, or changes which anions are bonded to each other. It keeps its charge all the way, and in r²SCAN has a barrier back of at least 0.15 eV. Ways on which the charge leaves for a band weren't aimed at, and don't count. A move of under 2.5 Å counts only if the ion both loses a metal and gains one. Changing places with an O was hardly searched. A hop may only cross the void that it's in, and leaving that can take several times as much, so the lowest doesn't show how mobile it is. A hop's barrier is r²SCAN's highest saddle over the start, with no zero-point energy or correction for images. Where it has several, those within 0.1 eV of that one were tested too, and some lower ones, as where its prefactor is large. Its rate adds the waiting time over any of them that lengthens the wait by a quarter or more in some method. An untested one may still be the slowest. A rate is along that one way, and counts no time in any minimum but the start. A hop's end may fall further. A single hop may be undone, so these aren't the activation energies of diffusion. Climbing-image nudged elastic bands (NEBs) ran towards the likeliest neighbouring minima. A saddle was sought at each hump, and any that converged was relaxed down both sides, until saddles, or NEBs with no hump, joined the two ends, or a few rounds had run. The lowest hops found are given, with each sort of end in turn. Rates are from harmonic transition-state theory with quantum modes and no thermal expansion, times Skodje and Truhlar's tunnelling factor for a parabolic barrier. A prefactor is one saddle's rate divided by exp(−barrier/kT), so it includes the zero-point energy, which the barrier leaves out. Every method's rate has r²SCAN's prefactor, in which any other mode within 15 cm⁻¹ of zero counts as 15. The modes are the whole cell's, at the lower cutoff. Structures and charges are r²SCAN's. A way that was still unjoined after a few rounds of NEBs was dropped, unless those put it under every joined hop, in which case more were run. In, Ga and Zn count as bonded to O, F or N within 2.65, 2.35 and 2.5 Å, and to Cl within 0.35 more. Two anions are bonded within 2.1 Å, or 2.3 with Cl. A metal's count of O leaves out an added O₂. Its bond to O is broken or made if it passes that length by 0.15 Å on both sides.", "film's_making": "The film is modelled by 7 cubic, periodic and stoichiometric cells of 156 atoms, with no surface and no hydrogen of their own. A learned potential cooled each from a melt, at 30 K/ps from 1,900 to 700 K, at no pressure. Most compositions were cooled more slowly, but those like this one then tend to crystallise. 1 more of this film's cells was dropped for beginning to crystallise. r²SCAN relaxed the cells to zero pressure, though a cube keeps a shear stress of about 1 GPa, and aged them: it put a vacancy (neutral, and +2) or a proton at each O, or a hydride beside each metal atom, relaxed, undid that and relaxed again, and kept any form that was over 0.04 eV lower with no O–O or metal–metal bond. A wider search can still find lower ones. A sputtered or ALD film isn't made so, and its structure may differ.", "known_errors": "At 14 sites of seven such defects in two compositions, r²SCAN's search was repeated with about twice the starts and paths. Two, of F and Cl in an O's place, found lower starts and hadn't ended. Of the others' 14 lowest barriers, eight stayed within 0.05 eV, and six fell, by 3 to 23%, so a lower hop is often missed. Converged again in cells four times as large, in r²SCAN at the lower cutoff, 13 barriers moved by 0.06 eV (root mean square; 4% of their mean), and one of them by about 20%. Another, which moves 26 atoms, didn't converge there. At the same structures, 94 r²SCAN barriers, none of them O₂'s, differed in VASP by 0.05 eV (root mean square; 4% of their mean), and the oxide ion's by 9%. Against the RPA at the same structures, 131 barriers of F, Cl, N₂ and the oxide ion differed by 8% in r²SCAN, 4% in HSE06, 5% in DD-PBE0 and 14% in HISS (root mean squares, over their mean of 1.3 eV). These defects' prefactors weren't tested, and nor was the harmonic approximation.", "lab_check": "We know of no measured barrier or rate that is surely this defect's, so these values are unchecked.", "cell": {"atoms": "Ga24 Zn48 O84", "side_Å": 12.45, "film's_density_g/cm³": 5.14}, "site": "cell 2, site 131, an O that was chosen at random, apart from its cell's others", "charges": [{"charge": "−1", "start": {"it_is": "a fluoride ion", "its_anions": [{"atom": "F", "its_metals_(and_how_many_O_each_has)": "Zn at 1.99 Å (3 O), Ga at 2.01 Å (4 O), Zn at 2.12 Å (4 O)", "Bader_charge_e": -0.8}]}, "search": "21 relaxations at neighbouring places, 16 NEBs and 24 saddles, some of which may be the same", "hops": [{"hop": "F moves to another place", "its_move_Å": 2.0, "its_metals": {"kept": "none", "lost": "GaZn2", "gained": "GaZn2"}, "saddles_on_the_way": 2, "film's_change": {"furthest_move": "F by 2.00 Å", "move_over_0.5_Å": "1 F, 2 Zn, 1 Ga and 1 O", "bonds_broken": "1 Ga–O and 1 Zn–O", "bonds_made": "1 Ga–O and 1 Zn–O"}, "saddle": {"its_unstable_mode_moves_most": "F", "its_anions": [{"atom": "F", "its_metals_(and_how_many_O_each_has)": "Zn at 2.08 Å (3 O), Zn at 2.17 Å (3 O)", "Bader_charge_e": -0.82}], "atoms_within_3.5_Å_of_the_moving_F_xyz": "F 0.00 0.00 0.00; Zn 0.77 1.93 -0.12; Zn 0.09 -1.60 -1.46; Ga -1.33 -1.35 1.51; O -2.32 0.17 1.01; O -0.91 -2.46 0.08; O 1.34 1.43 -1.84; Ga -2.55 0.25 -0.86; O 2.08 -1.42 -1.10; Zn 1.44 0.05 2.56; O -0.87 2.82 0.37; O 0.01 -1.29 2.74; Zn -1.67 1.91 1.88; Ga 2.70 0.25 -1.67; O 0.00 1.49 2.91; Zn -0.19 1.48 -2.92; O -2.42 -1.38 -1.77; O -2.04 1.45 -2.16; O 2.97 -0.50 1.59; O 2.13 2.40 1.20", "imaginary_wavenumber_cm⁻¹": 80}, "end": {"it_is": "a fluoride ion", "its_anions": [{"atom": "F", "its_metals_(and_how_many_O_each_has)": "Zn at 2.05 Å (3 O), Zn at 2.11 Å (4 O), Ga at 2.15 Å (4 O)", "Bader_charge_e": -0.81}]}, "end_over_the_start_eV": {"r²SCAN": 0.27, "HSE06": 0.27, "DD-PBE0": 0.3, "HISS": 0.36, "HSE06, relaxed": 0.27}, "barrier_eV": {"r²SCAN": 0.49, "HSE06": 0.51, "DD-PBE0": 0.54, "HISS": 0.59, "HSE06, relaxed": 0.51}, "barrier's_range_across_methods": {"eV": 0.11, "percent_of_their_mean": 20}, "zero-point_change_eV": -0.05, "rates": {"100 °C": {"prefactor_THz": 51.0, "log10_of_the_rate_per_second": {"r²SCAN": 7.1, "HSE06": 6.9, "DD-PBE0": 6.5, "HISS": 5.7, "HSE06, relaxed": 6.8}, "range_in_decades": 1.4}, "250 °C": {"prefactor_THz": 45.0, "log10_of_the_rate_per_second": {"r²SCAN": 9.0, "HSE06": 8.8, "DD-PBE0": 8.5, "HISS": 7.9, "HSE06, relaxed": 8.7}, "range_in_decades": 1.0}, "400 °C": {"prefactor_THz": 42.0, "log10_of_the_rate_per_second": {"r²SCAN": 10.0, "HSE06": 9.8, "DD-PBE0": 9.6, "HISS": 9.2, "HSE06, relaxed": 9.8}, "range_in_decades": 0.8}}}, {"hop": "F moves to another place", "its_move_Å": 2.14, "its_metals": {"kept": "Zn", "lost": "GaZn", "gained": "Zn"}, "saddles_on_the_way": 2, "film's_change": {"furthest_move": "F by 2.14 Å", "move_over_0.5_Å": "1 F, 1 Zn, 4 O and 1 Ga", "bonds_broken": "1 Ga–O and 2 Zn–O", "bonds_made": "1 Ga–O and 3 Zn–O"}, "saddle": {"its_unstable_mode_moves_most": "F", "its_anions": [{"atom": "F", "its_metals_(and_how_many_O_each_has)": "Zn at 1.96 Å (3 O)", "Bader_charge_e": -0.8}], "atoms_within_3.5_Å_of_the_moving_F_xyz": "F 0.00 0.00 0.00; Zn 0.18 -1.43 -1.32; Ga -1.93 1.46 0.09; O -2.47 -0.08 -0.78; O -1.14 -1.62 1.89; Zn 0.68 -2.14 1.64; O -1.43 1.59 1.88; O 0.95 -0.31 -2.69; O 2.93 0.05 -0.21; Ga -1.04 0.00 2.76; Zn -2.63 -1.42 0.59; O 0.70 -3.07 -0.11; O 1.66 2.87 -0.50; O -1.59 2.75 -1.19; Zn 0.29 2.89 -1.77", "imaginary_wavenumber_cm⁻¹": 115}, "end": {"it_is": "a fluoride ion", "its_anions": [{"atom": "F", "its_metals_(and_how_many_O_each_has)": "Zn at 1.96 Å (3 O), Zn at 2.03 Å (4 O)", "Bader_charge_e": -0.79}]}, "end_over_the_start_eV": {"r²SCAN": 0.64, "HSE06": 0.62, "DD-PBE0": 0.66, "HISS": 0.74, "HSE06, relaxed": 0.62}, "barrier_eV": {"r²SCAN": 0.94, "HSE06": 0.94, "DD-PBE0": 1.0, "HISS": 1.12, "HSE06, relaxed": 0.93}, "barrier's_range_across_methods": {"eV": 0.19, "percent_of_their_mean": 19}, "zero-point_change_eV": -0.07, "rates": {"100 °C": {"prefactor_THz": 680.0, "log10_of_the_rate_per_second": {"r²SCAN": 2.2, "HSE06": 2.1, "DD-PBE0": 1.3, "HISS": -0.3, "HSE06, relaxed": 2.2}, "range_in_decades": 2.5}, "250 °C": {"prefactor_THz": 520.0, "log10_of_the_rate_per_second": {"r²SCAN": 5.7, "HSE06": 5.7, "DD-PBE0": 5.1, "HISS": 3.9, "HSE06, relaxed": 5.7}, "range_in_decades": 1.8}, "400 °C": {"prefactor_THz": 460.0, "log10_of_the_rate_per_second": {"r²SCAN": 7.7, "HSE06": 7.6, "DD-PBE0": 7.2, "HISS": 6.3, "HSE06, relaxed": 7.7}, "range_in_decades": 1.4}}}], "barriers_of_the_other_hops_that_were_found,_in_r²SCAN_at_the_lower_cutoff_eV": [1.58, 1.6, 1.68]}], "note_on_the_runs": "A run of rough relaxations has up to four, with the time of all and the steps of the longest.", "run_times": ["rough r²SCAN relaxations of a search, in our DFT code, 6 runs (157 atoms): 117 to 491 s each on 4 vCPUs (AMD EPYC, AMD EPYC 9755).", "rough r²SCAN bands, with their saddles and descents, in our DFT code, 16 runs (157 atoms): 444 to 4,799 s each on 4 vCPUs (AMD EPYC, AMD EPYC 9755, Intel Xeon).", "r²SCAN saddle search and single point, in our DFT code, 2 runs (157 atoms): 242 to 833 s each on 8 vCPUs (AMD EPYC 9755, Intel Xeon).", "single points in HSE06, DD-PBE0, HISS, with the search for lower states, in our DFT code, 4 runs (157 atoms): 556 to 736 s each on 16 vCPUs (AMD EPYC).", "HSE06 saddle search and single point, in our DFT code, 2 runs (157 atoms): 541 to 1,318 s each on 16 vCPUs (AMD EPYC, Intel Xeon).", "r²SCAN relaxation and single point, in our DFT code, 2 runs (157 atoms): 178 to 182 s each on 8 vCPUs (AMD EPYC 9755).", "HSE06 relaxation and single point, in our DFT code, 2 runs (157 atoms): 347 to 368 s each on 16 vCPUs (AMD EPYC).", "the whole cell's rough r²SCAN force constants, by finite differences, in our DFT code, 3 runs (157 atoms): 168 to 181 s each on one H100."]}